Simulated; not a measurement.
{"material": "P2₁/m V₂O₅(001) on R-3m Ge₄As₂Te₇(0001)", "family": "junctions of semiconductors and insulators", "design": {"substrate": "Ge4As2Te7", "film": "V2O5", "fit": 1}, "method": "One abrupt interface between two stoichiometric slabs in vacuum, at 0 K, with the film strained to the substrate. Indices are on the axes of each space group's standard setting. Each crystal was relaxed beforehand in r²SCAN+rVV10 in VASP. The learned potential PET-MAD ranked its faces and endings, and with D3 chose the arrangement, and but for magnetic metals and some other magnets set the film's thinning and inner displacements and each slab's far face, which DFT holds as they are. r²SCAN+rVV10 in our DFT code (PAW, 480 eV, dipole correction) relaxed up to 6 Å on each side of the interface, and the same atoms of each slab alone, for up to three pairs of endings. The values are those of the pair with the highest work of separation less the cost of its two cuts, which is the potential's less what the bare slabs gain in DFT. Band edges are those of the unstrained bulk crystals in HSE06, plus any spin–orbit shift, lined up by the atoms' potentials in each slab's middle, and followed to the interface along any field there. The spin–orbit shifts of Ge₄As₂Te₇ are HSE06's own, on that build. They're how far the whole zone's edges move, against the mean potential, when the coupling is turned on.", "check_against_measurements": {"summary": "The valence offsets were compared with published measurements on 103 pairs, whatever face was measured, and the conduction offsets on 40, many of them derived from measured gaps. They were 0.91 and 0.93 eV off (root mean square). Half of the valence offsets were within 0.38 eV, but 19 missed by over 1 eV, and the worst by 3.9 eV. Sorted afterwards, those with a face that is said to be made neutral by a partly filled plane, or with a warning of a field, did no better than predicting no change, and those with a gap of over 6 eV were about 1.2 eV off. The work and the dipole are unchecked. About a fifth of the library was added after this comparison: most of its magnets, ordered alloys and semimetals, every crystal of over 24 atoms, and those with Pr, Nd or a noble gas.", "properties": {"valence offset": {"bar": "missed, with a mean error in a change of 0.92 eV, against a bar of 0.35 and 1.76 for predicting no change", "least_change_taken_as_resolved": "0.95 eV"}, "conduction offset": {"bar": "missed, with a mean error in a change of 0.70 eV, against a bar of 0.35 and 1.42 for predicting no change", "least_change_taken_as_resolved": "0.95 eV"}}}, "known_limit": "Our DFT code often warns that a k-mesh, which is shifted off Γ, lacks the crystal's symmetry. For 107 bulk crystals with that warning, the HSE06 gaps were within 0.1 eV of VASP's. Its effect on the slabs is untested.", "warnings": ["Nothing tests how far the two crystals would react in time, or whether this interface could be grown. Other faces, endings or oxygen contents can give very different values."], "caution": "Some of these results are doubtful; see the notes after them.", "substrate": {"formula": "Ge4As2Te7", "space_group": "R-3m", "lattice_lengths_A": [4.142, 4.142, 70.963], "face": "(0001)", "cells_in_the_ending": 1, "outer_planes_before_relaxing": "Te, As at 1.5 Å", "on_the_relaxed_bare_face": "each element's outermost atom lies at a depth of 0.0 Å for Te, 1.5 Å for As and 5.0 Å for Ge", "hse06_gap_eV": 0.12, "r2scan_rvv10_gap_without_spin_orbit_coupling_eV": 0.11, "spin_orbit_coupling_included": true, "bare_ionisation_energy_eV": 4.47, "bare_electron_affinity_eV": 4.35}, "film": {"formula": "V2O5", "space_group": "P2_1/m", "lattice_lengths_A": [6.248, 3.549, 6.996], "face": "(001)", "cells_in_the_ending": 1, "outer_planes_before_relaxing": "O, VO at 1.5 Å, O₂ at 2.2 Å, V at 2.8 Å", "on_the_relaxed_bare_face": "each element's outermost atom lies at a depth of 0.0 Å for O and 1.5 Å for V", "note": "The lattice lengths are the unstrained crystal's, and the bare levels the strained film's.", "hse06_gap_eV": 2.83, "r2scan_rvv10_gap_without_spin_orbit_coupling_eV": 1.75, "spin_orbit_coupling_included": false, "bare_ionisation_energy_eV": 9.77, "bare_electron_affinity_eV": 6.94}, "fit": "2 cells of V₂O₅(001) on 3 of Ge₄As₂Te₇(0001), with [1-10] along [10-10], in 44.6 Å² and 123 atoms; the film is strained by +1.1% and −0.6% in the plane and +0.6% along its normal", "values": {"valence_offset_eV": -2.65, "conduction_offset_eV": 0.05, "work_of_separation_J_per_m2": 0.41, "shortest_distance_across_A": 2.9, "interface_dipole_eV": 2.65, "alignment": "between types I and II, as the two conduction edges are nearly level"}, "standard_errors": {"valence_offset_eV": 0.2, "conduction_offset_eV": 0.2, "interface_dipole_eV": 0.2}, "definitions": {"valence_offset_eV": "The film's valence edge less the substrate's.", "conduction_offset_eV": "The film's conduction edge less the substrate's.", "work_of_separation_J_per_m2": "The energy to part the interface into two relaxed slabs, with the film still strained.", "shortest_distance_across_A": "The shortest distance between an atom of the substrate and one of the film.", "interface_dipole_eV": "How far joining raises the film's levels against the substrate's, from where a common vacuum level puts them.", "standard_errors": "Rough allowances for tied endings, a field in a slab, charge in r²SCAN's bands or a semimetal's gap on the k-mesh. They aren't statistical, and leave out the method's own error."}, "search": ["the learned potential PET-MAD, with D3's dispersion, relaxed 32 placings, and has a work of separation of 0.52 J/m² for this one", "Ge₄As₂Te₇ ends, before relaxing and in one cell of its face, in Te, As at 1.5 Å", "V₂O₅ ends, before relaxing and in one cell of its face, in O, VO at 1.5 Å, O₂ at 2.2 Å, V at 2.8 Å"], "other_endings": [], "bonding": "shortest distance across 2.90 Å (O–Te, the film's atom first); contacts within 1.17 times their covalent radii and 0.7 Å of both atoms' shortest: none", "structure": {"cell_A": [[0.0, 7.175, 0.0], [-6.213, -3.587, 0.0], [0.0, 0.0, 57.6]], "symbols": "Te As Te Ge Te Ge Te Ge Te Ge Te As Te Te As Te Ge Te Ge Te Ge Te Ge Te As Te Te As Te Ge Te Ge Te Ge Te Ge Te As Te O O V O O V O O V O O V O O O O V O O V O O V O O V O O O O V O O V O O V O O V O O O O V O O V O O V O O V O O O O V O O V O O V O O V O O O O V O O V O O V O O V O O", "substrate_atoms": 39, "positions_from_the_learned_potential_A": [[-6.21, -3.59, 6.94], [-4.14, 2.39, 8.47], [-2.07, 1.2, 10.31], [-4.14, 0.0, 11.97], [-4.14, 2.39, 13.77], [-2.07, 1.2, 15.48], [-4.14, 0.0, 17.24], [-4.14, 2.39, 19.0], [-2.07, 1.2, 20.72], [-2.07, 3.59, 22.51], [-4.15, 2.41, 24.13], [-2.09, 1.2, 26.05], [-0.02, 0.07, 27.52], [-2.07, 3.59, 6.94], [-6.21, -1.2, 8.47], [-4.14, 4.78, 10.31], [-6.21, -3.59, 11.97], [-6.21, -1.2, 13.77], [-4.14, -2.39, 15.48], [0.0, 0.0, 17.24], [-6.21, -1.2, 19.0], [-4.14, 4.78, 20.72], [-4.14, -0.0, 22.51], [-6.21, -1.18, 24.16], [-4.19, -2.39, 26.07], [-2.05, 3.53, 27.57], [-4.14, 0.0, 6.94], [-2.07, 5.98, 8.47], [-6.21, 1.2, 10.31], [-2.07, 3.59, 11.97], [-2.07, -1.2, 13.77], [0.0, 4.78, 15.48], [-2.07, 3.59, 17.24], [-2.07, 5.98, 19.0], [-0.0, 4.78, 20.72], [-0.0, 7.17, 22.51], [-2.05, 5.97, 24.11], [-0.02, 4.74, 26.07], [-4.17, 0.01, 27.6], [-0.83, 1.56, 50.66], [-5.08, 1.69, 49.28], [-1.03, 1.9, 49.16], [-5.7, -0.82, 48.56], [-0.12, 0.25, 48.4], [-5.57, 2.52, 47.85], [-3.87, 3.16, 47.41], [-1.38, 2.46, 46.93], [-5.88, -0.5, 46.5], [-5.12, -1.82, 45.95], [-5.76, 2.85, 45.77], [-4.21, 3.71, 45.18], [-0.16, 3.94, 45.08], [-0.84, 1.59, 43.66], [-4.38, 3.98, 43.65], [-5.05, 1.63, 42.23], [-1.02, 1.85, 42.12], [-5.67, -0.89, 41.52], [-0.11, 0.16, 41.43], [-5.53, 2.49, 40.8], [-3.85, 3.14, 40.36], [-1.35, 2.39, 39.92], [-5.88, -0.55, 39.48], [-5.09, -1.81, 38.85], [-5.74, 2.83, 38.76], [-4.18, 3.68, 38.15], [-0.14, 3.91, 38.05], [-0.82, 1.56, 36.63], [-4.36, 3.95, 36.61], [-5.07, 1.63, 35.21], [-1.01, 1.84, 35.11], [-5.68, -0.87, 34.5], [-0.11, 0.21, 34.33], [-5.55, 2.47, 33.8], [-3.86, 3.11, 33.33], [-1.36, 2.39, 32.85], [-5.86, -0.57, 32.49], [-5.1, -1.88, 31.92], [-5.74, 2.79, 31.7], [-4.14, 3.61, 31.19], [-0.14, 3.86, 30.98], [-4.3, 4.08, 29.68], [-3.93, -0.23, 50.66], [-1.98, 3.48, 49.28], [-4.14, 0.1, 49.16], [-2.59, 0.97, 48.56], [-3.22, -1.54, 48.4], [-2.46, 4.31, 47.85], [-0.76, 4.96, 47.41], [-4.49, 0.66, 46.93], [-2.78, 1.3, 46.5], [-2.02, -0.03, 45.95], [-2.65, 4.64, 45.77], [-1.11, 5.5, 45.18], [-3.27, 2.15, 45.08], [-3.94, -0.2, 43.66], [-1.27, 5.77, 43.65], [-1.95, 3.42, 42.23], [-4.12, 0.06, 42.12], [-2.56, 0.91, 41.52], [-3.21, -1.63, 41.43], [-2.42, 4.29, 40.8], [-0.74, 4.94, 40.36], [-4.45, 0.59, 39.92], [-2.77, 1.25, 39.48], [-1.98, -0.01, 38.85], [-2.63, 4.63, 38.76], [-1.07, 5.48, 38.15], [-3.25, 2.11, 38.05], [-3.92, -0.24, 36.63], [-1.26, 5.74, 36.61], [-1.96, 3.42, 35.2], [-4.12, 0.05, 35.11], [-2.58, 0.92, 34.5], [-3.21, -1.58, 34.35], [-2.45, 4.27, 33.8], [-0.74, 4.91, 33.33], [-4.47, 0.61, 32.85], [-2.76, 1.22, 32.48], [-2.01, -0.1, 31.92], [-2.62, 4.56, 31.77], [-1.06, 5.39, 31.18], [-3.24, 2.07, 30.99], [-1.39, 5.76, 29.66]], "relaxed_positions_A": [[-6.21, -3.59, 6.94], [-4.14, 2.39, 8.47], [-2.07, 1.2, 10.31], [-4.14, 0.0, 11.97], [-4.14, 2.39, 13.77], [-2.07, 1.2, 15.48], [-4.14, 0.0, 17.24], [-4.14, 2.39, 19.0], [-2.07, 1.2, 20.72], [-2.07, 3.59, 22.51], [-4.15, 2.41, 24.14], [-2.11, 1.2, 26.1], [-0.03, 0.06, 27.55], [-2.07, 3.59, 6.94], [-6.21, -1.2, 8.47], [-4.14, 4.78, 10.31], [-6.21, -3.59, 11.97], [-6.21, -1.2, 13.77], [-4.14, -2.39, 15.48], [0.0, 0.0, 17.24], [-6.21, -1.2, 19.0], [-4.14, 4.78, 20.72], [-4.14, 0.0, 22.51], [-6.2, -1.19, 24.19], [-4.21, -2.39, 26.09], [-2.04, 3.52, 27.6], [-4.14, 0.0, 6.94], [-2.07, 5.98, 8.47], [-6.21, 1.2, 10.31], [-2.07, 3.59, 11.97], [-2.07, -1.2, 13.77], [0.0, 4.78, 15.48], [-2.07, 3.59, 17.24], [-2.07, 5.98, 19.0], [0.0, 4.78, 20.72], [0.0, 7.17, 22.51], [-2.05, 5.97, 24.12], [-0.03, 4.73, 26.11], [-4.16, 0.01, 27.63], [-0.83, 1.52, 50.65], [-5.09, 1.64, 49.27], [-1.04, 1.85, 49.15], [-5.7, -0.87, 48.55], [-0.12, 0.21, 48.39], [-5.57, 2.47, 47.84], [-3.87, 3.12, 47.4], [-1.38, 2.41, 46.92], [-5.89, -0.54, 46.5], [-5.13, -1.86, 45.94], [-5.76, 2.8, 45.76], [-4.22, 3.67, 45.17], [-0.17, 3.9, 45.08], [-0.84, 1.54, 43.66], [-4.38, 3.94, 43.64], [-5.06, 1.58, 42.22], [-1.02, 1.81, 42.11], [-5.67, -0.93, 41.51], [-0.11, 0.12, 41.42], [-5.54, 2.45, 40.79], [-3.85, 3.1, 40.35], [-1.35, 2.34, 39.91], [-5.88, -0.59, 39.47], [-5.09, -1.85, 38.84], [-5.74, 2.79, 38.75], [-4.18, 3.64, 38.14], [-0.15, 3.86, 38.04], [-0.82, 1.51, 36.62], [-4.37, 3.9, 36.6], [-5.06, 1.61, 35.2], [-1.0, 1.8, 35.1], [-5.68, -0.88, 34.5], [-0.1, 0.19, 34.33], [-5.54, 2.44, 33.79], [-3.84, 3.09, 33.32], [-1.37, 2.4, 32.87], [-5.88, -0.55, 32.46], [-5.11, -1.88, 31.9], [-5.74, 2.78, 31.69], [-4.17, 3.66, 31.18], [-0.15, 3.86, 30.99], [-4.29, 4.09, 29.65], [-3.94, -0.28, 50.65], [-1.98, 3.44, 49.27], [-4.14, 0.06, 49.15], [-2.59, 0.93, 48.55], [-3.23, -1.58, 48.39], [-2.47, 4.26, 47.84], [-0.76, 4.91, 47.4], [-4.49, 0.62, 46.92], [-2.78, 1.25, 46.5], [-2.02, -0.07, 45.94], [-2.66, 4.6, 45.76], [-1.11, 5.46, 45.17], [-3.27, 2.1, 45.08], [-3.95, -0.25, 43.66], [-1.28, 5.73, 43.64], [-1.95, 3.38, 42.22], [-4.13, 0.01, 42.11], [-2.57, 0.86, 41.51], [-3.22, -1.68, 41.42], [-2.43, 4.24, 40.79], [-0.74, 4.89, 40.35], [-4.46, 0.55, 39.91], [-2.77, 1.2, 39.47], [-1.98, -0.06, 38.84], [-2.63, 4.58, 38.75], [-1.08, 5.43, 38.14], [-3.25, 2.07, 38.04], [-3.93, -0.28, 36.62], [-1.26, 5.7, 36.6], [-1.95, 3.4, 35.2], [-4.11, 0.01, 35.1], [-2.58, 0.91, 34.5], [-3.21, -1.6, 34.34], [-2.44, 4.24, 33.8], [-0.73, 4.88, 33.32], [-4.48, 0.61, 32.87], [-2.77, 1.24, 32.46], [-2.01, -0.09, 31.9], [-2.62, 4.56, 31.76], [-1.08, 5.44, 31.17], [-3.24, 2.08, 30.99], [-1.4, 5.76, 29.64]], "largest_force_eV_per_A": 0.038}, "notes_on_the_results": {"warnings": ["Spin–orbit coupling may close or invert Ge₄As₂Te₇'s gap, so its edges may be out by a few tenths of an eV.", "In r²SCAN's narrower gaps the two crystals' bands overlap, so charge that passes between them may make the offsets too small.", "The comparison with measurements had no search of the whole zone, and took every spin–orbit shift from r²SCAN, so it doesn't test how the edges of Ge₄As₂Te₇ are found here."]}, "run_times": ["structure search with the learned potential PET-MAD and D3 (123 atoms): 264 s on 16 vCPUs (AMD EPYC).", "r²SCAN+rVV10 potentials and edges of a bulk crystal in our DFT code, 2 runs (13 to 14 atoms): 6 to 8 s each on 16 vCPUs (AMD EPYC).", "HSE06 band edges of a bulk crystal in our DFT code, 2 runs (13 to 14 atoms): 11 to 43 s each on 16 vCPUs (AMD EPYC).", "r²SCAN+rVV10 relaxation of a slab in our DFT code, 3 runs (39 to 123 atoms): 58 to 1,054 s each on 16 vCPUs (AMD EPYC).", "r²SCAN+rVV10 single point of a slab in our DFT code, 3 runs (39 to 123 atoms): 34 to 384 s each on 16 vCPUs (AMD EPYC, Intel Xeon).", "HSE06 band edges of Ge₄As₂Te₇, at listed points and over the zone, in our DFT code (13 atoms): 103 s on 16 vCPUs (AMD EPYC).", "HSE06 band edges of Ge₄As₂Te₇ over the zone, without and with spin–orbit coupling, each started from r²SCAN, in our DFT code (13 atoms): 436 s on 16 vCPUs (Intel Xeon).", "HSE06 band edges of V₂O₅, at listed points and over the zone, in our DFT code (14 atoms): 12 s on 16 vCPUs (AMD EPYC)."]}